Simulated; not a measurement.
{"material": "Cmcm HfSi₂(010) on Amm2 BaTiO₃(100)", "family": "metals on semiconductors and insulators", "design": {"substrate": "BaTiO3 Amm2", "film": "HfSi2", "fit": 1}, "method": "One abrupt interface between two stoichiometric slabs in vacuum, at 0 K, with the film strained to the substrate. Indices are on the axes of each space group's standard setting. Each crystal was relaxed beforehand in r²SCAN+rVV10 in VASP. The learned potential PET-MAD ranked its faces and endings, and with D3 chose the arrangement, and but for magnetic metals and some other magnets set the film's thinning and inner displacements and each slab's far face, which DFT holds as they are. r²SCAN+rVV10 in our DFT code (PAW, 480 eV, dipole correction) relaxed up to 6 Å on each side of the interface, and the same atoms of each slab alone, for up to three pairs of endings. The values are those of the pair with the highest work of separation less the cost of its two cuts, which is the potential's less what the bare slabs gain in DFT. Band edges are those of the unstrained bulk crystals in HSE06, plus any spin–orbit shift from r²SCAN in VASP, lined up by the atoms' potentials in each slab's middle, and followed to the interface along any field there.", "check_against_measurements": {"summary": "The barriers were compared with published measurements on 249 pairs, whatever face was measured and with a pair's two barriers related by its measured gap, and were 0.45 eV off for electrons and 0.53 for holes (root mean square), with the largest misses on wide gaps. Their differences between two substrates under one metal beat predicting none, though for electrons only narrowly without the gaps of over 5 eV, but those between two metals on one substrate didn't: they were 0.44 eV off against 0.38, though 70% of those measured at 0.2 eV or more had the right sign. The works were compared with those of 62 pairs, mostly from liquid drops on ceramics or glass and then raised by 28% (the median by which the solid metals' calculated surface energies exceed their liquids' measured surface tensions), and were 0.76 J/m² too high on average, most of all on nitrides, SiC and diamond, and their differences were worse than predicting none (1.04 against 0.54 J/m²). The dipole is unchecked. Where two metals' barriers were calculated to differ by 0.65 eV or more, the measured difference was typically a third of that, so a ranking of metals is the calculation's, and may not hold in real contacts. The 25 electron barriers that were calculated at 0.6 eV or less, with 1.5 eV or more for holes, were 0.5 eV too low on average. About a fifth of the library was added after this comparison: most of its magnets, ordered alloys and semimetals, every crystal of over 24 atoms, and those with Pr, Nd or a noble gas. Eleven electron barriers with those metals, seven of them Cr's, were then 0.77 eV off, or 0.43 without Cr on BN, which was 2.2 eV too low. Three more were stopped unfinished.", "properties": {"electron barrier": {"bar": "missed, with an error in a change of substrate of 0.63 eV, against a bar of 0.40 and 1.31 for predicting no change", "least_change_taken_as_resolved": "0.65 eV"}, "hole barrier": {"bar": "missed, with an error in a change of substrate of 0.80 eV, against a bar of 0.40 and 1.71 for predicting no change", "least_change_taken_as_resolved": "0.8 eV"}}, "failed": {"a barrier's change between two metals on one substrate": "an error of 0.44 eV, against a bar of 0.40 and 0.38 for predicting no change", "work of separation": "an error in a change of 1.04 J/m², against a bar of 0.45 and 0.54 for predicting no change"}}, "known_limit": "Against measurements of liquid metals on crystals with a gap, this method's works of separation did worse than predicting no change. They are those of ideal, clean faces, and can be many times the measured ones, above all on diamond, SiC and nitrides.", "warnings": ["Nothing tests how far the two crystals would react in time, or whether this interface could be grown. Other faces, endings or oxygen contents can give very different values."], "caution": "Some of these results are doubtful; see the notes after them.", "substrate": {"formula": "BaTiO3", "space_group": "Amm2", "lattice_lengths_A": [3.972, 5.668, 5.683], "face": "(100)", "cells_in_the_ending": 1, "outer_planes_before_relaxing": "TiO₂, BaO at 2.0 Å", "on_the_relaxed_bare_face": "each element's outermost atom lies at a depth of 0.0 Å for O, 0.1 Å for Ti and 1.9 Å for Ba", "hse06_gap_eV": 3.52, "r2scan_rvv10_gap_without_spin_orbit_coupling_eV": 2.44, "spin_orbit_coupling_included": true, "bare_ionisation_energy_eV": 7.5, "bare_electron_affinity_eV": 3.99}, "film": {"formula": "HfSi2", "space_group": "Cmcm", "lattice_lengths_A": [3.649, 14.542, 3.638], "face": "(010)", "cells_in_the_ending": 1, "outer_planes_before_relaxing": "Hf, Si at 0.8 Å, Si at 2.3 Å", "on_the_relaxed_bare_face": "each element's outermost atom lies at a depth of 0.0 Å for Si and 1.2 Å for Hf", "note": "The lattice lengths are the unstrained crystal's, and the bare levels the strained film's.", "bare_work_function_eV": 4.24}, "fit": "5 cells of HfSi₂(010) on 4 of BaTiO₃(100), with [201] along [011], in 64.4 Å² and 160 atoms; the film is strained by −1.4% and −1.6% in the plane and +1.5% along its normal", "values": {"electron_barrier_eV": 0.33, "hole_barrier_eV": 3.19, "work_of_separation_J_per_m2": 2.28, "shortest_distance_across_A": 2.11, "interface_dipole_eV": -0.07}, "standard_errors": {"work_of_separation_J_per_m2": 0.13, "electron_barrier_eV": 0.2, "hole_barrier_eV": 0.2, "interface_dipole_eV": 0.2, "shortest_distance_across_A": 0.18}, "definitions": {"electron_barrier_eV": "The substrate's conduction edge less the Fermi level.", "hole_barrier_eV": "The Fermi level less the substrate's valence edge.", "work_of_separation_J_per_m2": "The energy to part the interface into two relaxed slabs, with the film still strained.", "shortest_distance_across_A": "The shortest distance between an atom of the substrate and one of the film.", "interface_dipole_eV": "How far joining raises the film's levels against the substrate's, from where a common vacuum level puts them.", "standard_errors": "Rough allowances for tied endings, a field in a slab, charge in r²SCAN's bands or a semimetal's gap on the k-mesh. They aren't statistical, and leave out the method's own error."}, "search": ["the learned potential PET-MAD, with D3's dispersion, relaxed 48 placings of 6 pairs of endings, and has a work of separation of 2.34 J/m² for this one", "BaTiO₃ ends, before relaxing and in one cell of its face, in TiO₂, BaO at 2.0 Å", "HfSi₂ ends, before relaxing and in one cell of its face, in Hf, Si at 0.8 Å, Si at 2.3 Å"], "other_endings": ["in the same DFT with HfSi₂ ending in Si, Hf at 0.8 Å, Si₂ at 2.9 Å, which ranks 0.08 J/m² behind: electron barrier 0.37 eV, hole barrier 3.14 eV, dipole −0.03 eV and work of separation 2.02 J/m², with a bare work function of 4.33 eV for HfSi₂ and Si–O nearest across (its joined cell's furthest atom, of Si, moved 0.99 Å; less sure, for charge in r²SCAN's own bands)", "in the same DFT with HfSi₂ ending in Si₂, Hf at 2.1 Å, Si at 2.9 Å, which ranks 0.94 J/m² behind: electron barrier 0.34 eV, hole barrier 3.18 eV, dipole +1.10 eV and work of separation 1.34 J/m², with a bare work function of 5.43 eV for HfSi₂ and Si–O nearest across (its joined cell's furthest atom, of O, moved 0.70 Å; less sure, for charge in r²SCAN's own bands)", "another pair of endings ties with the first, in this ranking or in the potential's alone, so its values could have come first"], "bonding": "shortest distance across 2.11 Å (Hf–O, the film's atom first); contacts within 1.17 times their covalent radii and 0.7 Å of both atoms' shortest: Hf–O 12.4 per nm² at 2.11–2.20 Å, Hf–Ti 6.2 per nm² at 2.85–2.87 Å, Si–Ti 6.2 per nm² at 3.03–3.07 Å", "structure": {"cell_A": [[8.027, 0.0, 0.0], [0.021, 8.027, 0.0], [0.0, 0.0, 46.08]], "symbols": "Ba O Ti O O Ba O Ti O O Ba O Ti O O Ba O Ti O O Ba O Ti O O Ba O Ti O O Ba O Ti O O Ba O Ti O O Ba O Ti O O Ba O Ti O O Ba O Ti O O Ba O Ti O O Ba O Ti O O Ba O Ti O O Ba O Ti O O Ba O Ti O O Ba O Ti O O Ba O Ti O O Ba O Ti O O Ba O Ti O O Si Si Hf Si Si Hf Si Si Hf Si Si Hf Si Si Hf Si Si Hf Si Si Hf Si Si Hf Si Si Hf Si Si Hf Si Si Hf Si Si Hf Si Si Hf Si Si Hf Si Si Hf Si Si Hf Si Si Hf Si Si Hf Si Si Hf Si Si Hf", "substrate_atoms": 100, "positions_from_the_learned_potential_A": [[0.03, 8.02, 6.81], [2.07, 2.06, 6.76], [1.98, 1.97, 8.66], [2.05, 0.07, 8.67], [0.07, 2.05, 8.67], [0.01, 0.0, 10.71], [2.07, 2.06, 10.7], [1.97, 1.97, 12.67], [2.06, 0.08, 12.67], [0.09, 2.06, 12.67], [0.01, 0.01, 14.66], [2.07, 2.06, 14.66], [1.97, 1.97, 16.64], [2.06, 0.08, 16.64], [0.09, 2.06, 16.64], [0.01, 0.01, 18.63], [2.07, 2.06, 18.63], [1.97, 2.01, 20.56], [2.03, 0.06, 20.63], [0.06, 2.06, 20.62], [0.03, 0.03, 22.56], [1.95, 2.05, 22.64], [1.84, 1.85, 24.56], [2.25, 7.99, 24.56], [7.9, 1.92, 24.8], [0.02, 4.01, 6.81], [2.08, 6.08, 6.76], [1.99, 5.99, 8.66], [2.06, 4.08, 8.67], [0.08, 6.06, 8.67], [0.02, 4.02, 10.71], [2.08, 6.08, 10.7], [1.98, 5.98, 12.67], [2.07, 4.09, 12.67], [0.1, 6.07, 12.67], [0.02, 4.02, 14.66], [2.08, 6.08, 14.66], [1.98, 5.98, 16.64], [2.07, 4.09, 16.64], [0.1, 6.07, 16.64], [0.02, 4.02, 18.63], [2.08, 6.08, 18.63], [1.99, 5.99, 20.57], [2.05, 4.06, 20.62], [0.1, 6.05, 20.62], [0.04, 4.05, 22.63], [2.06, 5.97, 22.62], [2.26, 5.87, 24.56], [2.16, 3.89, 24.78], [0.23, 6.18, 24.79], [4.04, 8.02, 6.81], [6.08, 2.06, 6.76], [6.0, 1.97, 8.66], [6.06, 0.07, 8.67], [4.08, 2.05, 8.67], [4.02, 0.0, 10.71], [6.08, 2.06, 10.7], [5.98, 1.97, 12.67], [6.07, 0.08, 12.67], [4.1, 2.06, 12.67], [4.02, 0.01, 14.66], [6.08, 2.06, 14.66], [5.98, 1.97, 16.64], [6.07, 0.08, 16.64], [4.1, 2.06, 16.64], [4.02, 0.01, 18.63], [6.08, 2.06, 18.63], [6.03, 2.01, 20.57], [6.09, 0.1, 20.63], [4.08, 2.07, 20.63], [4.04, 0.02, 22.41], [6.08, 2.15, 22.62], [5.87, 2.24, 24.55], [5.88, 0.12, 24.55], [3.99, 1.85, 24.55], [4.03, 4.01, 6.81], [6.09, 6.08, 6.76], [6.01, 5.99, 8.66], [6.07, 4.08, 8.67], [4.09, 6.06, 8.67], [4.03, 4.02, 10.71], [6.09, 6.08, 10.7], [5.99, 5.98, 12.67], [6.08, 4.09, 12.67], [4.11, 6.07, 12.67], [4.03, 4.02, 14.66], [6.09, 6.08, 14.66], [5.99, 5.98, 16.64], [6.08, 4.09, 16.64], [4.11, 6.07, 16.64], [4.03, 4.02, 18.63], [6.09, 6.08, 18.63], [6.04, 5.98, 20.58], [6.09, 4.1, 20.62], [4.12, 6.04, 20.63], [4.05, 4.04, 22.56], [6.18, 6.06, 22.62], [6.29, 6.27, 24.57], [5.97, 4.21, 24.77], [4.15, 6.25, 24.56], [4.06, 4.06, 39.32], [4.87, 6.46, 39.3], [3.27, 5.66, 37.14], [5.67, 4.86, 36.44], [1.66, 4.86, 34.87], [4.06, 4.06, 34.08], [2.46, 3.25, 31.96], [3.27, 5.66, 31.96], [1.66, 4.88, 29.84], [4.06, 4.05, 29.01], [3.27, 5.85, 27.44], [5.65, 4.65, 26.84], [0.85, 2.46, 39.32], [1.66, 4.86, 39.3], [0.05, 4.06, 37.14], [2.46, 3.26, 36.44], [6.47, 3.25, 34.87], [0.85, 2.45, 34.08], [7.27, 1.65, 31.96], [0.05, 4.06, 31.96], [6.47, 3.23, 29.84], [0.89, 2.44, 29.04], [0.05, 4.06, 27.55], [2.48, 3.46, 26.84], [5.66, 0.85, 39.32], [6.47, 3.25, 39.3], [4.86, 2.45, 37.14], [7.27, 1.65, 36.44], [3.25, 1.65, 34.87], [5.66, 0.85, 34.08], [4.05, 0.04, 31.96], [4.86, 2.45, 31.96], [3.27, 1.66, 29.88], [5.65, 0.8, 29.09], [4.85, 2.26, 27.44], [7.42, 1.57, 26.87], [2.46, 7.27, 39.32], [3.25, 1.65, 39.3], [1.65, 0.85, 37.14], [4.05, 0.04, 36.44], [0.04, 0.04, 34.87], [2.47, 7.27, 34.08], [0.86, 6.46, 31.96], [1.65, 0.84, 31.96], [0.04, 0.04, 29.87], [2.47, 7.31, 29.1], [1.89, 0.91, 27.43], [4.06, 0.04, 25.7], [7.28, 5.67, 39.32], [0.04, 0.04, 39.3], [6.48, 7.27, 37.14], [0.86, 6.47, 36.44], [4.87, 6.46, 34.87], [7.28, 5.66, 34.08], [5.67, 4.86, 31.96], [6.48, 7.27, 31.96], [4.86, 6.45, 29.88], [7.23, 5.67, 29.04], [6.24, 7.2, 27.42], [0.71, 6.54, 26.87]], "relaxed_positions_A": [[0.03, 8.02, 6.81], [2.07, 2.06, 6.76], [1.98, 1.97, 8.66], [2.05, 0.07, 8.67], [0.07, 2.05, 8.67], [0.01, 0.0, 10.71], [2.07, 2.06, 10.7], [1.97, 1.97, 12.67], [2.06, 0.08, 12.67], [0.09, 2.06, 12.67], [0.01, 0.01, 14.66], [2.07, 2.06, 14.66], [1.97, 1.97, 16.64], [2.06, 0.08, 16.64], [0.09, 2.06, 16.64], [0.01, 0.01, 18.63], [2.07, 2.06, 18.63], [1.97, 2.01, 20.61], [2.03, 0.07, 20.63], [0.06, 2.07, 20.61], [0.03, 0.03, 22.58], [1.95, 2.08, 22.61], [1.81, 1.87, 24.59], [2.26, 8.05, 24.55], [7.88, 1.92, 24.8], [0.02, 4.01, 6.81], [2.08, 6.08, 6.76], [1.99, 5.99, 8.66], [2.06, 4.08, 8.67], [0.08, 6.06, 8.67], [0.02, 4.02, 10.71], [2.08, 6.08, 10.7], [1.98, 5.98, 12.67], [2.07, 4.09, 12.67], [0.1, 6.07, 12.67], [0.02, 4.02, 14.66], [2.08, 6.08, 14.66], [1.98, 5.98, 16.64], [2.07, 4.09, 16.64], [0.1, 6.07, 16.64], [0.02, 4.02, 18.63], [2.08, 6.08, 18.63], [1.99, 5.98, 20.6], [2.05, 4.07, 20.61], [0.09, 6.05, 20.61], [0.04, 4.04, 22.62], [2.03, 5.97, 22.61], [2.23, 5.83, 24.57], [2.16, 3.88, 24.79], [0.24, 6.19, 24.8], [4.04, 8.02, 6.81], [6.08, 2.06, 6.76], [6.0, 1.97, 8.66], [6.06, 0.07, 8.67], [4.08, 2.05, 8.67], [4.02, 0.0, 10.71], [6.08, 2.06, 10.7], [5.98, 1.97, 12.67], [6.07, 0.08, 12.67], [4.1, 2.06, 12.67], [4.02, 0.01, 14.66], [6.08, 2.06, 14.66], [5.98, 1.97, 16.64], [6.07, 0.08, 16.64], [4.1, 2.06, 16.64], [4.02, 0.01, 18.63], [6.08, 2.06, 18.63], [6.02, 2.02, 20.6], [6.08, 0.09, 20.63], [4.09, 2.07, 20.63], [4.04, 0.02, 22.39], [6.1, 2.15, 22.61], [5.89, 2.27, 24.57], [5.86, 0.06, 24.54], [4.04, 1.85, 24.53], [4.03, 4.01, 6.81], [6.09, 6.08, 6.76], [6.01, 5.99, 8.66], [6.07, 4.08, 8.67], [4.09, 6.06, 8.67], [4.03, 4.02, 10.71], [6.09, 6.08, 10.7], [5.99, 5.98, 12.67], [6.08, 4.09, 12.67], [4.11, 6.07, 12.67], [4.03, 4.02, 14.66], [6.09, 6.08, 14.66], [5.99, 5.98, 16.64], [6.08, 4.09, 16.64], [4.11, 6.07, 16.64], [4.03, 4.02, 18.63], [6.09, 6.08, 18.63], [6.05, 5.99, 20.61], [6.09, 4.08, 20.61], [4.11, 6.04, 20.63], [4.05, 4.03, 22.58], [6.17, 6.03, 22.61], [6.31, 6.23, 24.6], [5.96, 4.22, 24.79], [4.08, 6.25, 24.54], [4.06, 4.06, 39.42], [4.87, 6.46, 39.41], [3.26, 5.66, 37.25], [5.67, 4.86, 36.55], [1.65, 4.85, 34.97], [4.06, 4.05, 34.18], [2.45, 3.25, 32.06], [3.26, 5.66, 32.06], [1.64, 4.86, 29.93], [4.06, 4.05, 29.06], [3.29, 5.84, 27.45], [5.65, 4.7, 26.91], [0.84, 2.45, 39.42], [1.65, 4.86, 39.41], [0.05, 4.05, 37.25], [2.45, 3.25, 36.55], [6.47, 3.25, 34.97], [0.84, 2.45, 34.18], [7.26, 1.64, 32.06], [0.05, 4.05, 32.06], [6.48, 3.24, 29.93], [0.89, 2.42, 29.1], [0.05, 4.05, 27.64], [2.47, 3.4, 26.91], [5.65, 0.85, 39.42], [6.47, 3.25, 39.41], [4.86, 2.45, 37.25], [7.26, 1.65, 36.55], [3.25, 1.64, 34.97], [5.66, 0.84, 34.18], [4.05, 0.04, 32.06], [4.86, 2.45, 32.06], [3.27, 1.66, 29.96], [5.65, 0.8, 29.11], [4.83, 2.26, 27.45], [7.4, 1.56, 26.91], [2.46, 7.27, 39.42], [3.25, 1.65, 39.41], [1.64, 0.84, 37.25], [4.05, 0.04, 36.55], [0.04, 0.04, 34.97], [2.46, 7.26, 34.18], [0.86, 6.46, 32.06], [1.64, 0.84, 32.06], [0.04, 0.04, 29.97], [2.47, 7.3, 29.12], [1.89, 0.89, 27.47], [4.05, 0.04, 25.63], [7.27, 5.66, 39.42], [0.04, 0.04, 39.41], [6.48, 7.26, 37.25], [0.86, 6.46, 36.55], [4.87, 6.46, 34.97], [7.27, 5.66, 34.18], [5.67, 4.85, 32.06], [6.48, 7.26, 32.06], [4.86, 6.45, 29.96], [7.23, 5.69, 29.1], [6.24, 7.21, 27.46], [0.72, 6.54, 26.91]], "largest_force_eV_per_A": 0.028}, "notes_on_the_results": {"warnings": ["The Fermi level has reached r²SCAN's own conduction band, whose carriers hold it back, so the barriers are less sure. The edges are read just behind the relaxed atoms.", "Alone, the slab of HfSi₂ has rearranged, moving an atom of Si by 1.8 Å. Its bare levels are that slab's, and the work is measured against it."]}, "run_times": ["structure search with the learned potential PET-MAD and D3 (160 atoms): 394 s on 16 vCPUs (AMD EPYC).", "r²SCAN+rVV10 potentials and edges of a bulk crystal in our DFT code (5 atoms): 17 s on 16 vCPUs (Intel Xeon).", "HSE06 band edges of a bulk crystal in our DFT code (5 atoms): 19 s on 16 vCPUs (Intel Xeon).", "r²SCAN+rVV10 relaxation of a slab in our DFT code, 7 runs (60 to 160 atoms): 51 to 313 s each on 16 vCPUs (AMD EPYC, Intel Xeon).", "r²SCAN+rVV10 single point of a slab in our DFT code, 7 runs (60 to 160 atoms): 24 to 628 s each on 16 vCPUs (AMD EPYC, Intel Xeon)."]}